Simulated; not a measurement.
{"material": "I4/mmm XeF₂(211) on R3m GeTe(11-20)", "family": "junctions of semiconductors and insulators", "design": {"substrate": "GeTe", "film": "XeF2", "fit": 1}, "method": "Our DFT code. r²SCAN+rVV10 with PAW at 480 eV and a dipole correction, on two stoichiometric slabs that meet at one interface, in vacuum. A metal's slab is about 12 Å thick, and another's about 18 to 22 Å, or less in the densest crystals. The learned potential PET-MAD, with D3, thins the strained film, relaxes each slab's far face, and searches the placings of a few stored endings. It moves a magnetic metal, and some other magnets, only as a whole, and those thin as a usual metal does. For up to three pairs of endings, DFT then relaxes up to 6 Å on each side of the interface, with the rest of the film rigid, and the same atoms of each slab alone. The values are those of the pair with the highest work of separation less the cost of its two cuts, which is the potential's less what the bare slabs gain in DFT. Band edges are the unstrained bulk crystals' in HSE06, plus spin–orbit shifts from r²SCAN in VASP where an element is as heavy as Cu (in a magnet, only with Se, Br, Te or I). They are lined up by the atoms' potentials in each slab's middle, and followed to the interface along any field there. Where a metal's carriers enter r²SCAN's own bands, they are read just behind the relaxed atoms. The crystals were relaxed once beforehand in VASP's r²SCAN+rVV10, and PET-MAD ranked their faces.", "check_against_measurements": {"summary": "The valence offsets were compared with published measurements on 103 pairs, whatever face was measured, and the conduction offsets on 40, many of them derived from measured gaps. They were 0.91 and 0.93 eV off (root mean square). Half of the valence offsets were within 0.38 eV, but 19 missed by over 1 eV, and the worst by 3.9 eV. Sorted afterwards, those with a face that is said to be made neutral by a partly filled plane, or with a warning of a field, did no better than predicting no change, and those with a gap of over 6 eV were about 1.2 eV off. The work and the dipole are unchecked. About a fifth of the library was added after this comparison: most of its magnets, ordered alloys and semimetals, every crystal of over 24 atoms, and those with Pr, Nd or a noble gas.", "properties": {"valence offset": {"bar": "missed, with a mean error in a change of 0.92 eV, against a bar of 0.35 and 1.76 for predicting no change", "least_change_taken_as_resolved": "0.95 eV"}, "conduction offset": {"bar": "missed, with a mean error in a change of 0.70 eV, against a bar of 0.35 and 1.42 for predicting no change", "least_change_taken_as_resolved": "0.95 eV"}}}, "known_limit": "Our DFT code often warns that a k-mesh, which is shifted off Γ, lacks the crystal's symmetry. For 107 bulk crystals with that warning, the HSE06 gaps were within 0.1 eV of VASP's. Its effect on the slabs is untested.", "no_result": "In the learned potential PET-MAD the two crystals' atoms mix at once, so the search found no abrupt interface.", "run_times": ["r²SCAN+rVV10 potentials and edges of a bulk crystal in our DFT code, 2 runs (2 to 3 atoms): 5 to 11 s each on 16 vCPUs (AMD EPYC).", "HSE06 band edges of a bulk crystal in our DFT code, 2 runs (2 to 3 atoms): 7 to 11 s each on 16 vCPUs (AMD EPYC)."]}